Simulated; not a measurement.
{"formula": "CaGa2Bi2", "space_group": "R-3m", "property": "Bader charges", "method": {"name": "r²SCAN+rVV10, with Bader's analysis of the density", "program": "our DFT code", "known_error": "In our tests on over 100 crystals, our DFT code's and VASP's mean charges of an element differed by 0.01 e in the median, and by about 0.3 e at most, in perchlorates, where our DFT code's match a calculation with all the electrons."}, "notes": ["A Bader charge is not an oxidation state: in a salt it's usually smaller, and in an alloy it also counts how the atoms share the space.", "Our own script averages the atoms' charges, and gives any maximum of the density on a bond between two like atoms of a non-metal or metalloid to those atoms.", "Electrons between the atoms, as in an electride, count as an atom's unless the density has a maximum there.", "The values leave out spin–orbit coupling."], "values": {"mean_charges_e": {"Ca": 1.4, "Ga": 0.26, "Bi": -0.95}, "mean_basin_volumes_Å3": {"Ca": 15.9, "Ga": 22.5, "Bi": 43.2}}, "structure": {"cell": {"a": 4.416, "c": 26.197}, "sites": [["Ca", "3a", 0, 0, 0], ["Ga", "6c", 0, 0, 0.4536], ["Bi", "6c", 0, 0, 0.2551]], "relaxed_in": "r²SCAN+rVV10", "starting_structure": "a guess, made by putting other elements into another crystal's structure, and relaxing or resizing it with learned potentials"}, "ground_state": {"method": "r²SCAN+rVV10", "program": "our DFT code", "energy_above_hull_meV_per_atom": 42, "magnetic_order": "none"}, "notes_on_the_results": {"notes": ["The remaining notes are on the crystal's structure and ground state.", "Spin–orbit coupling takes the ground state's density of states at the Fermi level from 0.05 to 0.07 per eV per atom."]}, "run_times": {"this_property": ["Our DFT code, r²SCAN+rVV10 single point with Bader charges (5 atoms, 338 k-points): 14 s on 4 vCPUs (AMD EPYC)."]}}